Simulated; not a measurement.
{"property": "how strain changes a point defect's energies", "host": "SiGe ordered as zinc blende", "formula": "SiGe", "defect": "P on a site of Si paired with an interstitial F", "symbol": "P_Si–F_i", "method": "Plane-wave PAW DFT, in a supercell of 256 sites with one k-point away from Γ, Gaussian smearing of 0.01 eV and no symmetry, at 0 K and without vibrations, dispersion or spin–orbit coupling. Each charge starts from its own lowest site, structure and spin, which a search of many sites, rebonded shapes and random moves had found in r²SCAN and HSE06, without strain and with an older build. HSE06 relaxed the atoms to 0.005 eV/Å without strain, and to 0.01 at each strain of the series. DD-r²SCAN and r²SCAN each moved the atoms again, without strain. Each method has its own lattice and elastic constants, and its cutoff's middle is 510 eV in HSE06, 570 eV in DD-r²SCAN and 570 eV in r²SCAN. DD-r²SCAN is a dielectric-dependent global hybrid on r²SCAN, whose 7.7% of exact exchange is the inverse of r²SCAN's optical permittivity. G₀W₀ gives only the slope of the host's gap, on r²SCAN's orbitals and lattice and among 6×6×6 k-points. Each relaxed cell was searched for lower electronic states. A strained one starts from the unstrained structure and magnetic order, so another form may come lower under strain. Dipoles come from the stress less the perfect supercell's, averaged over the defect's own symmetry.", "known_error": "Against measurements, and as a share of their mean size, HSE06 missed the volumes of 12 dopants in Si, Ge, GaAs and diamond by 20% on average, the pressure shifts of 16 levels in Si, Ge, GaAs and InP by 19%, and the traceless dipoles of 6 defects in Si and diamond by 26%, with every clear sign right. Most of those levels' shifts are largely the band's own. No other host was checked, and so no oxide or nitride.", "definitions": "Strain and stress are positive in tension. The conventional cell's a lies along x and its b in the plane of x and y, and tensors are listed as xx, yy, zz, yz, xz and xy. The elastic dipole is minus the formation energy's slope in the strain, with the atoms' chemical potentials fixed. The relaxation volume is that energy's slope in the pressure, where 1 Å³ is 6.24 meV/GPa. It's the crystal's change of volume at a fixed number of sites. An atom's listed neighbours are only its nearest, and may leave out bonds that are over about a tenth longer. Under biaxial strain the crystal is a film on the named plane with a free face, and under uniaxial stress a bar along the named direction with free sides, both by linear elasticity. Slopes are for the printed orientation under each equivalent plane or direction. The series takes at each sign the one that lowers the energy most, as if the defect could turn.", "notes": ["By the search it can also take the charge +2, at which it wasn't strained."], "host_crystal": {"space_group": "F-43m", "a_b_c_Å": {"HSE06": [5.551, 5.551, 5.551], "DD-r²SCAN": [5.538, 5.538, 5.538], "r²SCAN": [5.547, 5.547, 5.547]}, "volume_per_atom_Å3": {"HSE06": 21.38, "DD-r²SCAN": 21.24, "r²SCAN": 21.33}, "bulk_modulus_GPa": {"HSE06": 85, "DD-r²SCAN": 87, "r²SCAN": 84}, "elastic_constants_in_HSE06_GPa": {"C11": 150, "C12": 53, "C44": 76}, "band_gap_eV": {"HSE06": 1.1, "DD-r²SCAN": 1.08, "r²SCAN": 0.77}, "gap_under_pressure_meV_per_GPa": {"HSE06": -17.4, "DD-r²SCAN": -16.5, "r²SCAN": -17.6, "G₀W₀": -11.4}}, "states": [{"charge": 0, "net_spin_μB": 0, "structure_in_HSE06": {"point_group_within_0.04_Å": "m", "in_words": "One P has 4 Ge at 2.37 to 2.45 Å and 1 F at 2.57 Å, and lies on a site of Si, which in the perfect crystal has 4 neighbours at a mean 2.40 Å. One F lies between the sites, with 1 Si at 1.83 Å. The host's other largest moves are Si by 0.30 Å.", "nearest_atoms_Å": ["F 0.79 -0.65 0.79", "P -0.79 0.65 -0.79", "Si 1.85 0.40 1.85", "Ge -2.17 1.99 -2.17", "Ge 0.64 -0.79 -2.15", "Ge -2.15 -0.79 0.64", "Ge 0.62 2.07 0.62"]}, "Bader_charges_and_volumes_in_HSE06": "P -0.62 e and 23.1 Å³; F -0.94 e and 10.8 Å³; the perfect host's Ge -0.29 e and 23.2 Å³; the perfect host's Si +0.29 e and 19.5 Å³", "elastic_dipole_eV": {"HSE06": [2.3, 2.4, 2.3, -1.1, -0.6, -1.1], "DD-r²SCAN": [2.6, 2.7, 2.6, -1.1, -0.7, -1.1], "r²SCAN": [2.6, 2.7, 2.6, -1.1, -0.7, -1.1]}, "relaxation_volume_Å3": {"HSE06": 4.4, "DD-r²SCAN": 4.8, "r²SCAN": 5.0}, "slopes_of_the_formation_energy": {"meV_per_%_of_biaxial_strain": {"(0 0 1), (1 0 0)": {"HSE06": -31, "DD-r²SCAN": -35, "r²SCAN": -35}, "(0 1 0)": {"HSE06": -29, "DD-r²SCAN": -33, "r²SCAN": -33}}, "meV_per_%_of_strain_under_uniaxial_stress": {"[1 1 0], [0 1 1]": {"HSE06": -3, "DD-r²SCAN": -5, "r²SCAN": -5}, "[1 -1 0], [0 1 -1]": {"HSE06": -26, "DD-r²SCAN": -29, "r²SCAN": -28}, "[1 0 -1]": {"HSE06": -21, "DD-r²SCAN": -23, "r²SCAN": -23}, "[1 0 1]": {"HSE06": -7, "DD-r²SCAN": -8, "r²SCAN": -9}}}}], "agreement_of_the_methods": "Each of the defect's volumes and slopes has 3 methods. Of the 6 that aren't close to zero, they agree on every sign, and their range is a median 13% of the largest size.", "series_in_HSE06": {"hydrostatic_pressure": {"volume_change_%": [-1.5, 0.0, 1.5], "pressure_GPa": [1.32, 0.0, -1.23], "band_gap_eV": [1.074, 1.096, 1.118], "charge_0": {"change_in_formation_energy_meV": [35, 0, -35], "mean_distance_from_P_to_its_4_nearest_Ge_Å": [2.41, 2.423, 2.436], "mean_distance_from_F_to_its_1_nearest_Si_Å": [1.843, 1.835, 1.825]}}, "biaxial_strain_on_(0 0 1)_unless_another_is_named": {"strain_%": [-2.0, -1.0, 0.0, 1.0, 2.0], "stress_GPa": [-3.53, -1.71, 0.0, 1.6, 3.09], "volume_change_per_unit_strain": 1.29, "band_gap_eV": [0.855, 0.978, 1.096, 0.923, 0.756], "charge_0": {"plane": ["(0 1 0)", "(0 1 0)", null, "(0 0 1)", "(0 0 1)"], "change_in_formation_energy_meV": [58, 29, 0, -31, -63], "mean_distance_from_P_to_its_4_nearest_Ge_Å": [2.401, 2.412, 2.423, 2.435, 2.446], "mean_distance_from_F_to_its_1_nearest_Si_Å": [1.843, 1.839, 1.835, 1.826, 1.817]}}, "uniaxial_stress_along_[1 1 0]_unless_another_is_named": {"strain_%": [-1.0, 0.0, 1.0], "stress_GPa": [-1.62, 0.0, 1.55], "volume_change_per_unit_strain": 0.62, "band_gap_eV": [0.99, 1.096, 1.006], "charge_0": {"direction": ["[1 1 0]", null, "[1 -1 0]"], "change_in_formation_energy_meV": [3, 0, -27], "mean_distance_from_P_to_its_4_nearest_Ge_Å": [2.418, 2.423, 2.429], "mean_distance_from_F_to_its_1_nearest_Si_Å": [1.834, 1.835, 1.825]}}}, "run_times": ["HSE06 relaxation and search for lower states of the perfect supercell, in the DFT code (256 atoms): 78 s on one H200.", "HSE06 relaxation and search for lower states, in the DFT code (257 atoms): 88 s on one H200.", "HSE06 relaxations and searches for lower states under strain of the perfect supercell, in the DFT code, 3 runs (256 atoms): 139 to 271 s each on one H200.", "HSE06 relaxations and searches for lower states under strain of the perfect supercell, in the DFT code, 2 runs (256 atoms): 153 to 154 s each on one H100.", "HSE06 relaxations and searches for lower states under strain, in the DFT code (257 atoms): 671 s on one H200.", "DD-r²SCAN relaxation and search for lower states of the perfect supercell, in the DFT code (256 atoms): 102 s on one H200.", "DD-r²SCAN relaxation and search for lower states, in the DFT code (257 atoms): 136 s on one H200.", "r²SCAN relaxation and search for lower states of the perfect supercell, in the DFT code (256 atoms): 176 s on 32 vCPUs (AMD EPYC).", "r²SCAN relaxation and search for lower states, in the DFT code (257 atoms): 314 s on 32 vCPUs (AMD EPYC)."]}